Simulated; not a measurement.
{"what": "One Kr atom of 25 eV hits Si(100)-(2×1), with one Cl on each dimer atom, along the normal, as an ion from a plasma would", "aimed_at": "a point 0.1 Å from the highest Si atom", "series": "Other records change one of the energy, the projectile, the angle, the aim and the surface.", "method": "Born–Oppenheimer dynamics on r²SCAN forces from plane-wave PAW DFT in VASP, at a cutoff of 400 eV, with the PAW files Si_GW, H_GW, Cl_h and Kr_GW, the Γ point, Gaussian smearing of 0.08 eV and no dipole correction. Our script moved the atoms by velocity Verlet, with a varying time step. The slab was relaxed in r²SCAN, to forces of 0.03 eV/Å, and starts at rest, with no thermal or zero-point motion. The Kr arrives as a neutral atom with 25 eV far from the surface, and stands for an ion that has been neutralised on its way in. The atoms at the slab's back are on weak springs, with friction and a mass of at least 16 daltons, so that they take up the shock as a deep solid would. Atoms over 6.1 Å to the side of the first contact have a weaker friction, which takes up what would have spread sideways, unless the projectile has touched them or they're off their sites. Spin-polarised states are tried as atoms come loose. They're also tried every 70 steps while a bond is broken. If a trial's state is lower, and the atom or group that gains the moment is loose, that gets the difference back as motion, having been pulled back by too high a state. Otherwise the difference is lost. Whatever comes clear of the slab is taken out of the cell, and its energy is corrected for the rest of its way by calculating it and the slab apart. The run ends 60 fs after the last atom had 1 eV or was on its way out, or at a limit of time or steps. It goes on for up to 510 fs after the hardest collision while a halogen, or a projectile heavier than He, is driven in and most of the energy is potential, since it may then rebound. If a bond has changed, an atom other than H is over 2 Å from its place, or the slab has gained or lost an atom, it's then relaxed with its back held, which is a sudden quench.", "surface": "The slab was cut from the bulk crystal, with 7 atomic layers and an H-capped back. The lowest 2 layers and their H are held. For this impact it was repeated sideways, to 2 times the area and thickened by 2.7 Å of its crystal. The cell is Si₁₄₄Cl₁₆H₃₂, over 236 Å², and 13.6 Å thick. Here only 64 atoms count as its back, and the rest are free.", "known_errors": "This is one trajectory, and no yield or mean. The first collision changes smoothly with the aim and the energy, but what leaves and what damage stays can change wholly with a shift of a few tenths of an Å, as a real surface's vibrations would bring. The surface is undamaged, where one under a plasma is soon disordered. The electrons stay in their ground state, so an ion's neutralisation energy and any heating of the electrons are left out. Along the part of its path that lies no more than 1 Å outside the slab, Lindhard and Scharff's formula puts the projectile's loss to them at 0.6 eV (2% of its energy), which is only a rough guide for so slow an atom. The usual cells' sizes and frictions were tested with the learned potential NEP89 and a ZBL repulsion, on 780 impacts of Ar at 25 to 75 eV on 13 surfaces, against cells of about 800 to 1,500 atoms, which for the amorphous ones were wider but no deeper. The projectile's fate was the same in 97%, and the energy that it kept differed by a mean 0.4% of the impact's. Where either cell lost an atom off its top, both lost as many in about 70%. The counts of broken bonds differed by 28% of their mean. This sort of impact hasn't been checked against measurements.", "depths": "Depths count down from the host's top, which is the highest atom of its own elements in the slab at rest, outside any loose molecule, and are negative above that. Bonds are judged by distance.", "first_atoms_near_the_line_of_flight_in_r²SCAN": [{"atom": "Cl", "depth_Å": -1.93, "off_the_line_by_Å": 0.75, "bonded_to": "1 Si", "its_shortest_bond_Å": 2.06, "Bader_charge_e": -0.73}, {"atom": "Si", "depth_Å": 0.0, "off_the_line_by_Å": 0.1, "bonded_to": "3 Si and 1 Cl", "its_shortest_bond_Å": 2.06, "Bader_charge_e": 0.68}, {"atom": "Si", "depth_Å": 1.21, "off_the_line_by_Å": 1.95, "bonded_to": "4 Si", "its_shortest_bond_Å": 2.35}, {"atom": "Si", "depth_Å": 4.02, "off_the_line_by_Å": 1.18, "bonded_to": "4 Si", "its_shortest_bond_Å": 2.33}], "outcome_in_r²SCAN": "The Kr is reflected, and keeps 1.15 eV (4.6% of its energy). Nothing else leaves within 629 fs. Once relaxed, atoms of the slab that have moved by over 1 Å: 1 Cl (it began 1.9 Å above the host's top). The furthest move is 8.95 Å. Bonds between its remaining atoms that are broken: 1 Si–Cl and 1 Si–Si. New ones: 2 Si–Cl (2.12 to 2.16 Å).", "the_trajectory_in_r²SCAN": {"fs": 629, "steps": 235, "the_projectile's_greatest_depth_Å": -0.4, "its_closest_approaches_Å": {"Cl": 1.92, "Si": 2.5}, "falls_to_a_lower_electronic_state": ["0.01 eV at 137 fs", "0.01 eV at 563 fs"], "what_came_clear": [{"what": "Kr", "through": "the top", "clear_after_fs": 467, "kinetic_energy_far_away_eV": 1.15, "degrees_from_the_normal": 15, "turned_by_degrees": 165, "cost_of_the_rest_of_its_way_when_taken_out_eV": 0.03}], "greatest_kinetic_energy_of_one_of_the_slab's_atoms_eV": {"Si": {"in_the_trajectory": 2.0, "from_a_head-on_collision_of_two_free_atoms": 18.8}, "Cl": {"in_the_trajectory": 13.6, "from_a_head-on_collision_of_two_free_atoms": 20.89}}, "where_the_energy_is_at_the_end_eV": {"the_motion_of_all_that_left": 1.15, "the_motion_of_all_that_stayed": 5.09, "potential_energy": 9.78, "taken_up_by_friction": 8.86, "lost_in_changes_of_electronic_state": 0.09, "lost_by_the_total's_error": 0.01}, "some_steps": {"columns": ["fs", "the projectile's depth, Å", "its kinetic energy, eV", "its nearest atom, Å", "the slab's kinetic energy, eV", "the potential energy, eV"], "rows": [[1.3, -5.69, 25.02, "Cl 3.83", 0.0, -0.02], [9.8, -5.04, 24.95, "Cl 3.20", 0.0, 0.06], [18.5, -4.39, 24.12, "Cl 2.58", 0.02, 0.86], [27.4, -3.75, 19.47, "Cl 2.06", 0.72, 4.81], [33.6, -3.37, 13.45, "Cl 1.92", 3.76, 7.79], [40.3, -3.05, 8.75, "Cl 2.08", 9.76, 6.46], [56.4, -2.46, 6.32, "Cl 2.77", 15.57, 3.06], [73.4, -1.91, 4.69, "Cl 2.63", 13.62, 6.64], [122.7, -0.72, 1.23, "Si 2.64", 8.35, 15.2], [248.4, -1.14, 0.78, "Cl 3.31", 5.68, 15.75], [371.4, -2.86, 1.11, "Cl 3.31", 5.64, 13.36], [449.4, -4.09, 1.18, "Cl 3.98", 3.98, 13.76], [491.4, null, null, null, 3.95, 13.07], [617.4, null, null, null, 4.87, 10.2]]}}, "the_hardest_collision": {"about": "The step with the greatest force on the projectile, before anything had left. Its potential energy counts from the slab at rest and the projectile far away, and is a single point in each method on r²SCAN's structures. ", "fs": 33.6, "depth_Å": -3.37, "nearest_atom": "Cl", "distance_Å": 1.92, "r²SCAN_force_eV_per_Å": 20.7, "the_projectile's_kinetic_energy_eV": 13.45, "potential_energy_eV": {"r²SCAN": 7.79, "r²SCAN+rVV10": 7.66, "PBEsol": 7.2, "RPBE": 7.98}, "the_methods'_spread": "0.78 eV, which is 3% of the impact's energy"}, "afterwards": {"about": "The slab was relaxed in r²SCAN to forces of 0.03 eV/Å, which can leave a few tenths of an eV of strain. The lasting energy is that of this slab, and of each atom or group that was taken out, relaxed and at rest, over the untouched slab's and the free projectile's. The other methods' are single points on r²SCAN's structures. One k-point couples the damage to its periodic images, so each method's value includes +0.23 eV, by which a shifted 2×2 mesh changes r²SCAN's on the same structures.", "lasting_energy_eV (negative is downhill)": {"r²SCAN": 5.13, "r²SCAN+rVV10": 5.03, "PBEsol": 4.32, "RPBE": 5.02}, "methods_on_its_sign": "they agree", "starting_places_with_no_like_atom_within_1_Å": "1 Cl", "the_furthest_moves_of_over_1_Å": ["Cl from -0.59 0.46 1.93 to -4.52 4.04 -5.26"]}, "tests": [{"test": "The whole impact again in PBEsol, on the slab relaxed in that at the same lattice", "outcome": "The Kr is reflected, and keeps 1.14 eV (4.5% of its energy). Nothing else leaves within 584 fs. Once relaxed, atoms of the slab that have moved by over 1 Å: 4 Si and 2 Cl (the deepest began 4.0 Å beneath the host's top). The furthest move is 8.66 Å. Bonds between its remaining atoms that are broken: 3 Si–Si and 1 Si–Cl. New ones: 7 Si–Si and 2 Si–Cl (2.13 to 2.77 Å).", "the_projectile's_greatest_depth_Å": -0.15, "the_fastest_recoil_eV": 13.84}, {"test": "The whole impact again in RPBE, on the slab relaxed in that at the same lattice", "outcome": "The Kr is reflected, and keeps 1.49 eV (5.9% of its energy). Nothing else leaves within 544 fs. Once relaxed, atoms of the slab that have moved by over 1 Å: 2 Si and 1 Cl (the deepest began 4.1 Å beneath the host's top). The furthest move is 9.09 Å. Bonds between its remaining atoms that are broken: 3 Si–Si and 1 Si–Cl. New ones: 3 Si–Si and 2 Si–Cl (2.19 to 2.57 Å).", "the_projectile's_greatest_depth_Å": -0.37, "the_fastest_recoil_eV": 13.39}], "starting_structure": {"about": "36 atoms at and beneath the first contact, relaxed in r²SCAN. All places are in Cartesian Å, with x and y from the aim, and z from the host's top. The line of flight crosses x = y = 0 at z = 0.00.", "cell": [[10.872, 10.872, 0.0], [-10.872, 10.872, 0.0], [0.0, 0.0, 27.6]], "r²SCAN_gap_on_these_k-points_eV": 1.22, "atoms": ["Cl 2.11 -2.23 1.94", "Cl -3.33 3.20 1.94", "Cl 4.82 0.48 1.94", "Cl -0.61 -4.95 1.94", "Cl -0.59 0.46 1.93", "Cl 2.13 3.18 1.93", "Cl -3.31 -2.25 1.93", "Si 1.62 -1.74 0.00", "Si 4.33 0.97 0.00", "Si -1.10 -4.46 0.00", "Si -3.82 3.69 0.00", "Si -0.09 -0.03 0.00", "Si 2.62 2.68 0.00", "Si -2.81 -2.75 0.00", "Si 3.41 -0.82 -1.21", "Si 0.69 -3.54 -1.21", "Si -2.02 4.61 -1.21", "Si -4.74 1.90 -1.21", "Si 0.83 1.76 -1.21", "Si -1.89 -0.96 -1.21", "Si 3.55 4.48 -1.21", "Si -4.61 -3.67 -1.21", "Si -0.60 3.19 -2.45", "Si -3.32 0.47 -2.45", "Si 4.84 -2.25 -2.45", "Si 2.12 -4.96 -2.45", "Si 2.12 0.47 -2.69", "Si -0.59 -2.25 -2.69", "Si -1.96 1.83 -3.84", "Si 0.76 4.54 -3.84", "Si -4.67 -0.89 -3.84", "Si 0.77 -0.89 -4.02", "Si 3.48 1.82 -4.02", "Si -1.95 -3.61 -4.02", "Si -0.62 0.49 -5.29", "Si 2.15 -2.28 -5.29"]}, "run_times": ["r²SCAN relaxation in VASP (192 atoms): 1,309 s on 32 vCPUs (AMD EPYC).", "single points of a free atom or molecule in VASP, in several spin states (r²SCAN) (1 atoms): 33 s on 16 vCPUs (AMD EPYC).", "a leg of a r²SCAN trajectory in VASP, 5 runs (193 atoms): 6,014 to 10,265 s each on 32 vCPUs (AMD EPYC, Intel Xeon).", "single points in VASP (r²SCAN, r²SCAN+rVV10, PBEsol, RPBE), 3 runs (192 to 193 atoms): 499 to 810 s each on 32 vCPUs (AMD EPYC, Intel Xeon).", "single points of a free atom or molecule in VASP, in several spin states (r²SCAN, r²SCAN+rVV10, PBEsol, RPBE) (1 atoms): 46 s on 16 vCPUs (AMD EPYC).", "r²SCAN relaxation in VASP, after an impact (192 atoms): 2,528 s on 32 vCPUs (AMD EPYC).", "single point in VASP (r²SCAN), 2 runs (192 atoms): 648 to 911 s each on 32 vCPUs (AMD EPYC, Intel Xeon).", "r²SCAN single point in VASP, with Bader's charges by critic2 (192 atoms): 836 s on 32 vCPUs (Intel Xeon).", "PBEsol relaxation in VASP (192 atoms): 1,026 s on 32 vCPUs (AMD EPYC).", "single points of a free atom or molecule in VASP, in several spin states (PBEsol) (1 atoms): 14 s on 16 vCPUs (AMD EPYC).", "a leg of a PBEsol trajectory in VASP, 3 runs (193 atoms): 673 to 7,355 s each on 32 vCPUs (AMD EPYC, Intel Xeon).", "PBEsol relaxation in VASP, after an impact (192 atoms): 745 s on 32 vCPUs (AMD EPYC).", "RPBE relaxation in VASP (192 atoms): 829 s on 32 vCPUs (Intel Xeon).", "single points of a free atom or molecule in VASP, in several spin states (RPBE) (1 atoms): 16 s on 16 vCPUs (AMD EPYC).", "a leg of a RPBE trajectory in VASP, 2 runs (193 atoms): 5,373 to 7,242 s each on 32 vCPUs (AMD EPYC, Intel Xeon).", "RPBE relaxation in VASP, after an impact (192 atoms): 1,171 s on 32 vCPUs (AMD EPYC)."]}